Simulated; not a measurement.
{"series": "Single impacts of Ar at 50 eV on a free monolayer of h-BN, aimed at point 2 of an evenly scattered sequence", "what_changes": "the angle from the normal", "about": "These values are gathered from the members' own records, and the series may have further members that aren't given here. A pair of members is compared in the methods that have both. The methods disagree on it if two put it in opposite orders, each by more than any stated margin, and it's otherwise too close to tell if one is within that margin. Signs are counted likewise. A percentage is null where the mean size is within the margin. Agreement between methods doesn't show that they're right.", "quantities": [{"quantity": "the share of its energy that the projectile takes away, in %", "methods_and_checks": ["Each value is from one trajectory of a neutral atom into a slab at rest, by Born–Oppenheimer dynamics in VASP in the functional that is named. It hasn't been checked against measurements. The periodic cells are small, which can change what leaves and the damage. Such cells were tested against much larger ones with Ar, on a learned potential. Where either cell lost an atom off its top, both lost as many in about 70%. The counts of broken bonds differed by 28% of their mean. Bonds are judged by distance."], "members": [{"member": "0°", "note": "In r²SCAN: The Ar goes right through the slab, and keeps 7.37 eV (14.7% of its energy). Knocked out through the back: N. Once relaxed, the slab's remaining atoms are within 0.4 Å of their places, and no bond between them is broken or new. Its own record lists a doubt.", "r²SCAN": 14.7}, {"member": "30°", "note": "In r²SCAN: The Ar is reflected, and keeps 1.97 eV (3.9% of its energy). Knocked out through the back: B. Once relaxed, the slab's remaining atoms are within 0.5 Å of their places, and no bond between them is broken or new. Its own record lists a doubt.", "r²SCAN": 3.9}, {"member": "75°", "note": "In r²SCAN: The Ar is reflected, and keeps 45.72 eV (91.4% of its energy). Nothing else leaves within 181 fs. No bond is left broken or new.", "r²SCAN": 91.4}]}, {"quantity": "the projectile's greatest depth beneath the host's highest atom, in Å", "methods_and_checks": ["Each value is from one trajectory of a neutral atom into a slab at rest, by Born–Oppenheimer dynamics in VASP in the functional that is named. It hasn't been checked against measurements."], "members": [{"member": "0°", "note": "It goes right through the slab. Its own record lists a doubt."}, {"member": "30°", "note": "Its own record lists a doubt.", "r²SCAN": -0.7}, {"member": "75°", "r²SCAN": -1.91}]}, {"quantity": "the greatest kinetic energy of any of the slab's atoms, in eV", "methods_and_checks": ["Each value is from one trajectory of a neutral atom into a slab at rest, by Born–Oppenheimer dynamics in VASP in the functional that is named. It hasn't been checked against measurements."], "members": [{"member": "0°", "note": "Its own record lists a doubt.", "r²SCAN": 23.24}, {"member": "30°", "note": "Its own record lists a doubt.", "r²SCAN": 10.82}, {"member": "75°", "r²SCAN": 0.93}]}, {"quantity": "the potential energy at the step with the greatest force on the projectile, in eV", "methods_and_checks": ["Single points in VASP on structures from one r²SCAN trajectory for each member, counted from the slab at rest and the projectile far away. All the methods share those structures, and what an impact leaves is partly chance, so their agreement doesn't make a jump between members a trend. No such energy has been checked against a measurement."], "members": [{"member": "0°", "note": "Its own record lists a doubt.", "r²SCAN": 17.49, "r²SCAN+rVV10": 17.33, "PBEsol": 16.49, "RPBE": 17.61}, {"member": "30°", "note": "Its own record lists a doubt.", "r²SCAN": 16.86, "r²SCAN+rVV10": 16.71, "PBEsol": 15.89, "RPBE": 17.11}, {"member": "75°", "r²SCAN": 3.06, "r²SCAN+rVV10": 2.94, "PBEsol": 2.79, "RPBE": 3.35}], "agreement": {"margin": 0.2, "all methods": {"on_each_member's_sign": {"agree": 3, "disagree": 0}, "on_each_pair's_order": {"agree": 3, "disagree": 0}}, "r²SCAN+rVV10 against r²SCAN": {"on_each_member's_sign": {"agree": 3, "disagree": 0}, "on_each_pair's_order": {"agree": 3, "disagree": 0}, "mean_difference": -0.143, "mean_absolute_difference_as_percent_of_the_mean_size": 1.1, "mean_absolute_difference_in_changes_between_members_as_percent_of_their_mean_size": 0.3}, "PBEsol against r²SCAN": {"on_each_member's_sign": {"agree": 3, "disagree": 0}, "on_each_pair's_order": {"agree": 3, "disagree": 0}, "mean_difference": -0.747, "mean_absolute_difference_as_percent_of_the_mean_size": 6.0, "mean_absolute_difference_in_changes_between_members_as_percent_of_their_mean_size": 5.1}, "RPBE against r²SCAN": {"on_each_member's_sign": {"agree": 3, "disagree": 0}, "on_each_pair's_order": {"agree": 3, "disagree": 0}, "mean_difference": 0.22, "mean_absolute_difference_as_percent_of_the_mean_size": 1.8, "mean_absolute_difference_in_changes_between_members_as_percent_of_their_mean_size": 1.2}}}, {"quantity": "the lasting energy of the relaxed slab and of all that left it, in eV", "methods_and_checks": ["Single points in VASP on structures from one r²SCAN trajectory for each member, counted from the slab at rest and the projectile far away. All the methods share those structures, and what an impact leaves is partly chance, so their agreement doesn't make a jump between members a trend. No such energy has been checked against a measurement. The periodic cells are small, which can change what leaves and the damage. Such cells were tested against much larger ones with Ar, on a learned potential. Where either cell lost an atom off its top, both lost as many in about 70%. The counts of broken bonds differed by 28% of their mean. Bonds are judged by distance."], "members": [{"member": "0°", "note": "One k-point couples the damage to its periodic images, so each method's value includes +0.00 eV, by which a shifted 2×2 mesh changes r²SCAN's on the same structures. Its own record lists a doubt.", "r²SCAN": 12.69, "r²SCAN+rVV10": 12.75, "PBEsol": 13.12, "RPBE": 11.93}, {"member": "30°", "note": "One k-point couples the damage to its periodic images, so each method's value includes +0.00 eV, by which a shifted 2×2 mesh changes r²SCAN's on the same structures. Its own record lists a doubt.", "r²SCAN": 16.34, "r²SCAN+rVV10": 16.43, "PBEsol": 17.03, "RPBE": 15.49}, {"member": "75°", "note": "No bond is left broken or new."}], "agreement": {"margin": 0.3, "all methods": {"on_each_member's_sign": {"agree": 2, "disagree": 0}, "on_each_pair's_order": {"agree": 1, "disagree": 0}}, "r²SCAN+rVV10 against r²SCAN": {"on_each_member's_sign": {"agree": 2, "disagree": 0}, "on_each_pair's_order": {"agree": 1, "disagree": 0}, "mean_difference": 0.075, "mean_absolute_difference_as_percent_of_the_mean_size": 0.5, "mean_absolute_difference_in_changes_between_members_as_percent_of_their_mean_size": 0.8}, "PBEsol against r²SCAN": {"on_each_member's_sign": {"agree": 2, "disagree": 0}, "on_each_pair's_order": {"agree": 1, "disagree": 0}, "mean_difference": 0.56, "mean_absolute_difference_as_percent_of_the_mean_size": 3.9, "mean_absolute_difference_in_changes_between_members_as_percent_of_their_mean_size": 7.1}, "RPBE against r²SCAN": {"on_each_member's_sign": {"agree": 2, "disagree": 0}, "on_each_pair's_order": {"agree": 1, "disagree": 0}, "mean_difference": -0.805, "mean_absolute_difference_as_percent_of_the_mean_size": 5.5, "mean_absolute_difference_in_changes_between_members_as_percent_of_their_mean_size": 2.5}}}]}